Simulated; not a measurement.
{"material": "Pm-3m SmRh(111) on R-3m B(10-11)", "family": "metals on semiconductors and insulators", "design": {"substrate": "B", "film": "SmRh", "fit": 1}, "method": "One abrupt interface between two stoichiometric slabs in vacuum, at 0 K, with the film strained to the substrate. Indices are on the axes of each space group's standard setting. Each crystal was relaxed beforehand in r²SCAN+rVV10 in VASP. The learned potential PET-MAD ranked its faces and endings, and with D3 chose the arrangement, and but for magnetic metals and some other magnets set the film's thinning and inner displacements and each slab's far face, which DFT holds as they are. r²SCAN+rVV10 in our DFT code (PAW, 480 eV, dipole correction) relaxed up to 6 Å on each side of the interface, and the same atoms of each slab alone, for up to three pairs of endings. The values are those of the pair with the highest work of separation less the cost of its two cuts, which is the potential's less what the bare slabs gain in DFT. Band edges are those of the unstrained bulk crystals in HSE06, plus any spin–orbit shift from r²SCAN in VASP, lined up by the atoms' potentials in each slab's middle, and followed to the interface along any field there.", "check_against_measurements": {"summary": "The barriers were compared with published measurements on 249 pairs, whatever face was measured and with a pair's two barriers related by its measured gap, and were 0.45 eV off for electrons and 0.53 for holes (root mean square), with the largest misses on wide gaps. Their differences between two substrates under one metal beat predicting none, though for electrons only narrowly without the gaps of over 5 eV, but those between two metals on one substrate didn't: they were 0.44 eV off against 0.38, though 70% of those measured at 0.2 eV or more had the right sign. The works were compared with those of 62 pairs, mostly from liquid drops on ceramics or glass and then raised by 28% (the median by which the solid metals' calculated surface energies exceed their liquids' measured surface tensions), and were 0.76 J/m² too high on average, most of all on nitrides, SiC and diamond, and their differences were worse than predicting none (1.04 against 0.54 J/m²). The dipole is unchecked. Where two metals' barriers were calculated to differ by 0.65 eV or more, the measured difference was typically a third of that, so a ranking of metals is the calculation's, and may not hold in real contacts. The 25 electron barriers that were calculated at 0.6 eV or less, with 1.5 eV or more for holes, were 0.5 eV too low on average. About a fifth of the library was added after this comparison: most of its magnets, ordered alloys and semimetals, every crystal of over 24 atoms, and those with Pr, Nd or a noble gas. Eleven electron barriers with those metals, seven of them Cr's, were then 0.77 eV off, or 0.43 without Cr on BN, which was 2.2 eV too low. Three more were stopped unfinished.", "properties": {"electron barrier": {"bar": "missed, with an error in a change of substrate of 0.63 eV, against a bar of 0.40 and 1.31 for predicting no change", "least_change_taken_as_resolved": "0.65 eV"}, "hole barrier": {"bar": "missed, with an error in a change of substrate of 0.80 eV, against a bar of 0.40 and 1.71 for predicting no change", "least_change_taken_as_resolved": "0.8 eV"}}, "failed": {"a barrier's change between two metals on one substrate": "an error of 0.44 eV, against a bar of 0.40 and 0.38 for predicting no change", "work of separation": "an error in a change of 1.04 J/m², against a bar of 0.45 and 0.54 for predicting no change"}}, "known_limit": "Against measurements of liquid metals on crystals with a gap, this method's works of separation did worse than predicting no change. They are those of ideal, clean faces, and can be many times the measured ones, above all on diamond, SiC and nitrides. Where our DFT code holds a lanthanide's 4f shell in the core, it uses pslibrary's PAW files with an added f projector. That projector was set by agreement with VASP, so a repeat in VASP isn't wholly independent. Our DFT code often warns that a k-mesh, which is shifted off Γ, lacks the crystal's symmetry. For 107 bulk crystals with that warning, the HSE06 gaps were within 0.1 eV of VASP's. Its effect on the slabs is untested.", "warnings": ["The 4f electrons of Sm are held in the core, as for a trivalent atom, by pslibrary's PAW files with an added f projector that was set by agreement with VASP.", "Nothing tests how far the two crystals would react in time, or whether this interface could be grown. Other faces, endings or oxygen contents can give very different values."], "caution": "Some of these results are doubtful; see the notes after them.", "substrate": {"formula": "B", "space_group": "R-3m", "lattice_lengths_A": [4.896, 4.896, 12.508], "face": "(10-11)", "cells_in_the_ending": 1, "outer_planes_before_relaxing": "B₂, B₂ at 0.6 Å, B₄ at 1.5 Å, B₂ at 2.4 Å", "hse06_gap_eV": 2.05, "r2scan_rvv10_gap_without_spin_orbit_coupling_eV": 1.59, "spin_orbit_coupling_included": false, "bare_ionisation_energy_eV": 5.28, "bare_electron_affinity_eV": 3.23}, "film": {"formula": "SmRh", "space_group": "Pm-3m", "lattice_lengths_A": [3.468, 3.468, 3.468], "face": "(111)", "cells_in_the_ending": 1, "outer_planes_before_relaxing": "Rh, Sm at 1.0 Å, Rh at 2.0 Å", "on_the_relaxed_bare_face": "each element's outermost atom lies at a depth of 0.0 Å for Rh and 0.4 Å for Sm", "note": "The lattice lengths are the unstrained crystal's, and the bare levels the strained film's.", "bare_work_function_eV": 3.84}, "fit": "1 cell of SmRh(111) on 1 of B(10-11), with [1-10] along [1-210], in 21.6 Å² and 60 atoms; the film is strained by +3.6% and −0.2% in the plane and −1.5% along its normal", "values": {"electron_barrier_eV": 1.27, "hole_barrier_eV": 0.79, "work_of_separation_J_per_m2": 4.14, "shortest_distance_across_A": 2.21, "interface_dipole_eV": -0.66}, "standard_errors": {}, "definitions": {"electron_barrier_eV": "The substrate's conduction edge less the Fermi level.", "hole_barrier_eV": "The Fermi level less the substrate's valence edge.", "work_of_separation_J_per_m2": "The energy to part the interface into two relaxed slabs, with the film still strained.", "shortest_distance_across_A": "The shortest distance between an atom of the substrate and one of the film.", "interface_dipole_eV": "How far joining raises the film's levels against the substrate's, from where a common vacuum level puts them."}, "search": ["the learned potential PET-MAD, with D3's dispersion, relaxed 32 placings of 2 pairs of endings, and has a work of separation of 4.46 J/m² for this one", "B ends, before relaxing and in one cell of its face, in B₂, B₂ at 0.6 Å, B₄ at 1.5 Å, B₂ at 2.4 Å", "SmRh ends, before relaxing and in one cell of its face, in Rh, Sm at 1.0 Å, Rh at 2.0 Å", "the potential has no spin, and was given Y in place of Sm"], "other_endings": ["in the same DFT with SmRh ending in Sm, Rh at 1.0 Å, Sm at 2.0 Å, which ranks 0.52 J/m² behind: electron barrier 1.10 eV, hole barrier 0.96 eV, dipole −1.66 eV and work of separation 3.63 J/m², with a bare work function of 2.66 eV for SmRh and Rh–B nearest across (its joined cell's furthest atom, of Rh, moved 0.39 Å; less sure, for a field in a slab and states deep in a bare slab's gap)"], "bonding": "shortest distance across 2.21 Å (Rh–B, the film's atom first); contacts within 1.17 times their covalent radii and 0.7 Å of both atoms' shortest: Rh–B 23.2 per nm² at 2.21–2.34 Å, Sm–B 13.9 per nm² at 2.68–2.79 Å", "structure": {"cell_A": [[4.896, 0.0, 0.0], [-2.448, 4.403, 0.0], [0.0, 0.0, 40.32]], "symbols": "B B B B B B B B B B B B B B B B B B B B B B B B B B B B B B B B B B B B B B B B B B B B B B B B Sm Rh Sm Rh Sm Rh Sm Rh Sm Rh Sm Rh", "substrate_atoms": 48, "positions_from_the_learned_potential_A": [[2.45, 1.08, 7.31], [2.45, 2.67, 7.36], [0.9, 1.88, 7.75], [-0.9, 1.88, 7.75], [1.56, 0.41, 8.61], [3.34, 0.41, 8.61], [-1.57, 3.31, 8.68], [1.57, 3.31, 8.68], [-1.0, 1.84, 9.54], [1.01, 1.84, 9.54], [2.45, 0.91, 10.03], [2.45, 2.69, 10.11], [0.0, 2.36, 11.15], [0.0, 4.17, 11.24], [-1.44, 3.22, 11.73], [1.44, 3.22, 11.73], [-0.87, 1.75, 12.57], [0.87, 1.75, 12.57], [3.32, 0.25, 12.65], [1.58, 0.25, 12.65], [1.44, 3.18, 13.5], [-1.44, 3.18, 13.5], [0.0, 2.24, 14.0], [-0.0, 4.02, 14.09], [2.45, 3.74, 15.15], [-0.0, 1.12, 15.24], [3.45, 0.18, 15.74], [1.44, 0.18, 15.74], [1.58, 3.11, 16.59], [-1.58, 3.11, 16.59], [0.87, 1.61, 16.67], [-0.87, 1.61, 16.67], [1.44, 0.14, 17.51], [3.45, 0.14, 17.51], [2.45, 3.6, 18.0], [-0.0, 0.99, 18.09], [2.45, 0.68, 19.12], [2.45, 2.46, 19.21], [1.01, 1.53, 19.68], [3.88, 1.53, 19.69], [1.58, 0.08, 20.58], [3.3, 0.08, 20.59], [-1.57, 2.97, 20.63], [1.57, 2.98, 20.63], [3.94, 1.52, 21.44], [0.96, 1.54, 21.42], [2.42, 0.67, 22.04], [2.46, 2.37, 22.08], [2.53, 1.66, 33.01], [0.08, 3.08, 32.03], [0.08, 0.15, 31.15], [2.53, 1.61, 30.3], [0.08, 3.06, 29.26], [0.08, 0.12, 28.36], [2.53, 1.56, 27.36], [0.08, 3.02, 26.41], [0.08, 0.06, 25.5], [2.54, 1.34, 24.22], [0.08, 2.89, 23.56], [0.12, 0.05, 22.83]], "relaxed_positions_A": [[2.45, 1.08, 7.31], [2.45, 2.67, 7.36], [0.9, 1.88, 7.75], [-0.9, 1.88, 7.75], [1.56, 0.41, 8.61], [3.34, 0.41, 8.61], [-1.57, 3.31, 8.68], [1.57, 3.31, 8.68], [-1.0, 1.84, 9.54], [1.01, 1.84, 9.54], [2.45, 0.91, 10.03], [2.45, 2.69, 10.11], [0.0, 2.36, 11.15], [0.0, 4.17, 11.24], [-1.44, 3.22, 11.73], [1.44, 3.22, 11.73], [-0.87, 1.75, 12.57], [0.87, 1.75, 12.57], [3.32, 0.25, 12.65], [1.58, 0.25, 12.65], [1.44, 3.18, 13.5], [-1.44, 3.18, 13.5], [0.0, 2.24, 14.0], [0.0, 4.02, 14.09], [2.45, 3.74, 15.15], [0.0, 1.12, 15.24], [3.45, 0.18, 15.74], [1.44, 0.18, 15.74], [1.58, 3.11, 16.59], [-1.58, 3.11, 16.59], [0.87, 1.61, 16.67], [-0.87, 1.61, 16.67], [1.44, 0.14, 17.51], [3.45, 0.14, 17.51], [2.45, 3.6, 18.01], [0.0, 0.98, 18.1], [2.45, 0.7, 19.15], [2.45, 2.49, 19.25], [1.01, 1.54, 19.72], [3.89, 1.54, 19.72], [1.59, 0.09, 20.62], [3.31, 0.09, 20.62], [-1.56, 2.98, 20.68], [1.56, 2.99, 20.68], [3.94, 1.51, 21.48], [0.96, 1.51, 21.48], [2.45, 0.72, 22.08], [2.45, 2.4, 22.13], [2.46, 1.91, 33.27], [0.01, 3.32, 32.29], [0.01, 0.39, 31.41], [2.46, 1.85, 30.56], [0.01, 3.31, 29.52], [0.01, 0.36, 28.62], [2.48, 1.78, 27.53], [0.03, 3.27, 26.62], [0.02, 0.23, 25.66], [2.47, 1.39, 24.24], [0.01, 2.95, 23.67], [0.02, 0.05, 22.95]], "largest_force_eV_per_A": 0.045}, "notes_on_the_results": {"warnings": ["Alone, the slab of B has states deep in its gap, as a face that isn't fully reconstructed does. Its bare levels, the dipole and the work may therefore be far from a real surface's, and so may the line-up where the crystals hardly bond."]}, "run_times": ["structure search with the learned potential PET-MAD and D3 (60 atoms): 210 s on 16 vCPUs (AMD EPYC).", "r²SCAN+rVV10 potentials and edges of a bulk crystal in our DFT code (12 atoms): 4 s on 16 vCPUs (AMD EPYC).", "HSE06 band edges of a bulk crystal in our DFT code (12 atoms): 7 s on 16 vCPUs (Intel Xeon).", "r²SCAN+rVV10 relaxation of a slab in our DFT code, 5 runs (12 to 60 atoms): 28 to 430 s each on 16 vCPUs (AMD EPYC, Intel Xeon).", "r²SCAN+rVV10 single point of a slab in our DFT code, 5 runs (12 to 60 atoms): 12 to 92 s each on 16 vCPUs (AMD EPYC, Intel Xeon)."]}